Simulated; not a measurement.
{"interface": "coincidence interface of Rh(111) with Si-terminated 3C-SiC(111)", "series": ["Clean interfaces of Rh(111) with liners and caps", "Clean interfaces of conductors with Si-terminated 3C-SiC(111)"], "method": "Plane-wave PAW r²SCAN in our DFT code, at 0 K, with a smooth cutoff centred on 450 eV. The cell is a superlattice of 156 atoms and 75 Å², with no vacuum. The wire, Rh, has its own lattice, and its partner is strained to fit. The atoms and the period were relaxed with 3×3 k-points in the plane and 0.25 eV of Gaussian smearing. The works are from single points with 5×5 k-points and 0.2 eV, extrapolated to no smearing, each with a search for lower electronic states, magnetic ones included. The superlattice's k-points are staggered along z on purpose, for which our DFT code can warn of an asymmetric mesh. A parted cell has 13 Å of vacuum and a dipole correction, and was shaken and relaxed, with the atoms at the superlattice's second interface held. No reconstruction of a bare face was searched for. r²SCAN+rVV10, PBEsol and RPBE are single points on those structures, scaled to their own volumes of Rh.", "search": "The learned potentials PET-MAD-XS and PET-MAD proposed forms of a slab, in two independent searches. They made 52 relaxations and 96 short anneals, over translations of one crystal and over the number of Rh atoms at the interface. DFT's low forms then had 4 anneals of 20 ps on another learned potential. The orientation and the partner's termination were chosen, and not searched. The interface was kept sharp, so mixing and reaction weren't tried. r²SCAN relaxed 7 of the forms. The lowest (on the finer mesh, where several were close), or a more symmetric one within 0.03 eV of it, was closed into the superlattice, whose second interface is as cut. That was relaxed again when shaken, and with the potential's likeliest vacancies and extra Rh atoms. Nothing there was over 0.05 eV lower.", "known_errors": "On the same structures of nine interfaces with small repeats and no magnetic metal, two of them with compound wires, VASP's r²SCAN (with rVV10 for one), on other k-points, gave works of separation within 0.05 J/m², and within 1.4%, of our DFT code's. In 12 interfaces with elemental wires that were drawn at random, and in five on SiO2, further anneals of twice the length, from another seed, found no form over 0.05 eV lower. No conductor's thickness was tested. A real liner is often amorphous, off its formula, oxidised or mixed with the wire, and a small cell has no widely spaced misfit dislocations.", "lab_check": "This sort missed its lab check, of works of adhesion. Differences between pairs were off by 1.35 J/m², or 143% of their measured size. Ours was the weakest of the one to three interfaces that we calculated for a pair. Those are at 0 K, and their bare faces can be far more reactive than real ones, while most measurements were made hot.", "doubts": ["Some of these results are doubtful; see the notes after them."], "works": {"about": "The work of adhesion parts the two materials, and leaves a perfect face of Rh. It's also the work of separation. The last work parts the wire itself, and leaves its 12 nearest atoms in the cell on the partner, in the nearest minimum.", "work_of_adhesion_J_m2": {"r²SCAN": 4.39, "r²SCAN+rVV10": 4.98, "PBEsol": 4.82, "RPBE": 3.76}, "work_of_parting_within_the_wire_J_m2": {"r²SCAN": 3.78, "r²SCAN+rVV10": 4.53, "PBEsol": 4.29, "RPBE": 3.06}, "weaker_cut_by_the_works_of_separation_and_of_parting": {"within the wire": ["r²SCAN", "r²SCAN+rVV10", "PBEsol", "RPBE"]}}, "r²SCAN": {"surface_cells_of_wire_and_partner": [4, 3], "angle_between_their_shortest_lattice_vectors_deg": 30.0, "wire_strain_percent": 0, "partner_principal_strains_percent": [0.7, 0.7], "wire_thickness_A": 15.2, "partner_thickness_A": 10.2, "wire_atoms_in_a_full_layer": 12, "wire_atoms_added_at_the_interface": 0, "wires_outer_layers": [{"atoms": 12, "spacing_from_the_partners_first_layer_A": 2.18}], "pairs_across_the_interface": {"Rh-C": {"shortest_A": 2.6, "within_2.62_A": {"pairs_per_nm2": 4.0, "mean_A": 2.6}}, "Rh-Si": {"shortest_A": 2.37, "within_3.04_A": {"pairs_per_nm2": 24.0, "mean_A": 2.56}}}, "layers": {"the wire's first layer": {"Rh": {"atoms": 12, "bader_charge_e": -0.29, "range_of_heights_A": 0.17}}, "the partner's first layer": {"Si": {"atoms": 9, "bader_charge_e": 2.46, "range_of_heights_A": 0.0}}, "the wire's middle": {"Rh": {"atoms": 12, "bader_charge_e": 0.0}}, "the partner's middle": {"C": {"atoms": 18, "bader_charge_e": -2.85}, "Si": {"atoms": 18, "bader_charge_e": 2.86}}}, "work_functions_of_the_bare_faces_eV": {"wire": 5.13}, "sum_of_the_sizes_of_the_atoms_moments_muB": {"joined": 0.0, "parted between the materials": 14.4, "parted within the wire": 12.6}, "with_more_or_fewer_of_the_wires_atoms": {"about": "These are on the relaxations' mesh, with atoms taken from or given to bulk Rh. The search's slabs have only about 8 Å of the wire, with a free face, and could slide and rebuild. The defects began in the wire's first two layers, and were relaxed with the period and the second interface held, so the two can differ.", "lowest_formation_energy_found_in_the_superlattice_eV": {"vacancy": 1.44, "extra atom": 3.52}, "lowest_slab_found_by_atoms_added_eV": {"-1": 1.64, "0": 0.0, "+1": 2.92}}}, "structure": {"about": "The superlattice's repeat, relaxed in r²SCAN, in Å. The interface is at z = 12.71, with the wire below it, and x is the wire's [-101].", "cell": [[5.375, 0.0, 0.0], [-2.687, 4.654, 0.0], [0.0, 0.0, 25.422]], "atoms": ["Rh 0.892 1.550 0.596", "Rh 2.249 3.873 0.657", "Rh 3.575 1.563 0.657", "Rh -0.462 3.867 0.657", "Rh 4.923 0.775 2.826", "Rh 2.234 0.774 2.826", "Rh 0.892 3.100 2.826", "Rh 3.579 3.101 2.854", "Rh -0.452 2.323 5.029", "Rh -1.793 4.654 5.029", "Rh 2.233 2.327 5.029", "Rh 0.892 4.653 5.032", "Rh -0.454 3.885 7.220", "Rh 2.230 3.871 7.220", "Rh 3.587 1.547 7.220", "Rh 0.892 1.550 7.236", "Rh 3.579 3.101 9.383", "Rh 2.252 0.774 9.419", "Rh 0.884 3.115 9.419", "Rh 4.914 0.760 9.419", "Rh 2.249 2.311 11.581", "Rh -0.446 2.344 11.581", "Rh -1.814 4.648 11.581", "Rh 0.892 4.653 11.748", "Si 2.656 1.597 13.799", "Si -2.636 4.653 13.799", "Si -0.031 3.054 13.799", "C 0.892 4.653 14.347", "C 0.892 1.550 14.497", "C 3.579 3.101 14.498", "Si 0.892 4.653 16.313", "Si 0.892 1.550 16.362", "Si 3.579 3.101 16.363", "C 4.469 1.539 16.964", "C -0.888 4.653 16.964", "C 1.781 3.111 16.964", "Si 1.783 3.109 18.859", "Si 4.471 1.542 18.859", "Si -0.891 4.653 18.859", "C -2.677 4.652 19.473", "C -0.012 3.089 19.473", "C 2.677 1.563 19.473", "Si 2.687 1.546 21.382", "Si 2.679 4.651 21.382", "Si -0.003 3.106 21.382", "C 0.892 4.653 21.872", "C 0.892 1.550 22.005", "C 3.579 3.101 22.023", "Rh 2.230 2.311 23.864", "Rh -0.437 2.327 23.864", "Rh 0.882 0.010 23.864", "Rh 0.892 4.653 23.932"]}, "notes_on_the_results": {"doubts": ["For the parted cell our DFT code warned of changed_order (in r²SCAN+rVV10)."]}, "run_times": ["search for the interface's forms with the learned potentials PET-MAD-XS and PET-MAD, 2 runs (120 atoms): 641 to 648 s each on 16 vCPUs (AMD EPYC).", "r²SCAN relaxation of a bulk crystal, in our DFT code, 2 runs (4 to 8 atoms): 9 s each on 8 vCPUs (AMD EPYC).", "r²SCAN relaxation, in our DFT code, 17 runs (119 to 157 atoms): 9 to 69 s each on one H200.", "r²SCAN relaxation, in our DFT code, 2 runs (121 to 155 atoms): 12 to 22 s each on one H100.", "anneals by molecular dynamics, and relaxations with a learned potential, and not DFT (120 atoms): 381 s on one shared H100.", "search for the second interface's translation with the learned potential PET-MAD (156 atoms): 53 s on 8 vCPUs (AMD EPYC).", "search for vacancies and extra atoms with the learned potential PET-MAD (156 atoms): 135 s on 16 vCPUs (AMD EPYC).", "r²SCAN single point, in our DFT code, 5 runs (156 atoms): 49 to 186 s each on one H200.", "r²SCAN+rVV10 relaxation of a bulk crystal, in our DFT code (4 atoms): 10 s on 8 vCPUs (AMD EPYC).", "r²SCAN+rVV10 single point, in our DFT code, 3 runs (156 atoms): 43 to 169 s each on one H200.", "PBEsol relaxation of a bulk crystal, in our DFT code (4 atoms): 9 s on 8 vCPUs (AMD EPYC).", "PBEsol single point, in our DFT code, 3 runs (156 atoms): 26 to 70 s each on one H200.", "RPBE relaxation of a bulk crystal, in our DFT code (4 atoms): 9 s on 8 vCPUs (AMD EPYC).", "RPBE single point, in our DFT code, 3 runs (156 atoms): 28 to 88 s each on one H200."]}